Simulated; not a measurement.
{"series": "Competing phases: Ruddlesden–Popper Srₙ₊₁HfₙO₃ₙ₊₁, stress-free", "what_changes": "n", "about": "These values are gathered from the members' own records, and the series may have further members that aren't given here. A pair of members is compared in the methods that have both. The methods disagree on it if two put it in opposite orders, each by more than any stated margin, and it's otherwise too close to tell if one is within that margin. Signs are counted likewise. A percentage is null where the mean size is within the margin. Agreement between methods doesn't show that they're right.", "quantities": [{"quantity": "its energy over the compounds into which it could split, in meV per formula unit", "methods_and_checks": ["DFT in VASP at 0 K, in small ordered cells, from structures that the learned potential PET-MAD proposed. Each functional has its own relaxations, but for HSE06, which is on the r²SCAN+rVV10 structures. For such cells it has no check against measurements."], "members": [{"member": "1", "r²SCAN+rVV10": 113.3, "PBEsol": 67.2, "LDA": 112.2, "HSE06": 46.8}, {"member": "2", "r²SCAN+rVV10": 109.9, "PBEsol": 62.0, "LDA": 110.0, "HSE06": 37.6}, {"member": "3", "note": "It has no value, as its own record explains."}, {"member": "4", "r²SCAN+rVV10": 109.5, "PBEsol": 61.2, "LDA": 109.8, "HSE06": 43.6}], "agreement": {"margin": 1.5, "all methods": {"on_each_member's_sign": {"agree": 3, "disagree": 0}, "on_each_pair's_order": {"agree": 2, "disagree": 0, "too_close_to_tell": 1}}, "PBEsol against r²SCAN+rVV10": {"on_each_member's_sign": {"agree": 3, "disagree": 0}, "on_each_pair's_order": {"agree": 2, "disagree": 0, "too_close_to_tell": 1}, "mean_difference": -47.4, "mean_absolute_difference_as_percent_of_the_mean_size": 42.8, "mean_absolute_difference_in_changes_between_members_as_percent_of_their_mean_size": 57.9}, "LDA against r²SCAN+rVV10": {"on_each_member's_sign": {"agree": 3, "disagree": 0}, "on_each_pair's_order": {"agree": 2, "disagree": 0, "too_close_to_tell": 1}, "mean_difference": -0.233, "mean_absolute_difference_as_percent_of_the_mean_size": 0.5, "mean_absolute_difference_in_changes_between_members_as_percent_of_their_mean_size": 36.8}, "HSE06 against r²SCAN+rVV10": {"on_each_member's_sign": {"agree": 3, "disagree": 0}, "on_each_pair's_order": {"agree": 2, "disagree": 0, "too_close_to_tell": 1}, "mean_difference": -68.2, "mean_absolute_difference_as_percent_of_the_mean_size": 61.5, "mean_absolute_difference_in_changes_between_members_as_percent_of_their_mean_size": 168.4}}}]}